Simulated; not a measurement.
{"film": "amorphous In–Ti oxide (In:Ti = 5:1)", "defect": "an oxygen vacancy", "series": "Oxygen vacancies in amorphous In–Ti oxide (In:Ti = 5:1), from site to site", "method": "Plane-wave PAW DFT in our DFT code, at the one k-point (¼, ¼, ¼) and at the film's own fixed lattice. r²SCAN found the structures, with the middle of a smooth cutoff at 330 eV in the searches and then at 540 eV. HSE06, DD-PBE0 and HISS are single points at those structures, at 510 eV. DD-PBE0 has 1/ε∞ = 0.24 of exact exchange, by the film's calculated ε∞, and HISS is a double range-separated hybrid. An even number of electrons was relaxed without spin, and then tested for a lower magnetic state in r²SCAN, but in the hybrids' single points only at saddles with a narrow gap, and where Ti has about a fifth or more of r²SCAN's highest filled level. \"HSE06, relaxed\" is no single point, but has each structure converged again in HSE06. At each charge DFT relaxed starting structures about the site, and for a full shell that stayed there a learned potential proposed more. The lowest form at the site was taken, which needn't be the lowest in the cell. Where hops were searched, it then settled, step by step, into any lower minimum that it reaches with its electrons kept, either over less than 0.2 eV or, if that minimum is no hop away, by a way no higher than its lowest hop. Values are for the settled form unless they say otherwise. No search was made for single electrons on one or two Ti ions, which r²SCAN may not hold. A vacancy lies at that O site of the perfect film which is left over when all O are matched to those by the least movement, so it can move while trapped electrons stay on some of the same metals. An ionised one often settles at another site, and its main level then includes that move. Annealing, which wasn't done, would let an ionised one find lower sites and the glass close up further about it, and so raise its levels. Where no other start held two electrons, some moved metals or an O by 1 to 3 Å to make room for them, and how fast such a form arises is unknown. A hop moves an O or H by over 1.5 Å to another site, or changes what an H is bonded to. It keeps any trapped electrons at every minimum and saddle on its way, and in r²SCAN has a barrier back of at least 0.15 eV. Its barrier is r²SCAN's highest saddle over the start, with no zero-point energy or correction for images. Where it has several, those within 0.1 eV of that one were tested too, and some lower ones, as where its prefactor is large. Its rate adds the waiting time over any of them that lengthens the wait by a quarter or more in some method. An untested one may still be the slowest. A rate is along that one way, and counts no time in any minimum but the start. A hop's end may fall further. A single hop may be undone, so these aren't the activation energies of diffusion. Climbing-image nudged elastic bands (NEBs) ran towards the likeliest neighbouring minima. A saddle was sought at each hump, and any that converged was relaxed down both sides, until saddles, or NEBs with no hump, joined the two ends, or a few rounds had run. The lowest hops found are given, with each sort of end in turn. Rates are from harmonic transition-state theory with quantum modes and no thermal expansion, times Skodje and Truhlar's tunnelling factor for a parabolic barrier. A prefactor is one saddle's rate divided by exp(−barrier/kT), so it includes the zero-point energy, which the barrier leaves out. Every method's rate has r²SCAN's prefactor, in which any other mode within 15 cm⁻¹ of zero counts as 15. The modes are the whole cell's, at the lower cutoff. Structures and charges are r²SCAN's. A metal counts as bonded to O and to H within 2.65 and 2.45 Å for In and 2.55 and 2.3 Å for Ti. A bond to O is broken or made if it passes that by 0.15 Å on both sides. Coordinates are in Å from the O, the vacant site, the H or the middle of two H.", "film's_making": "The film is modelled by 6 cubic and periodic cells of 155 atoms, with no surface and no hydrogen of their own. They're fully oxidised (In at +3, Ti at +4), so no cation dopes them, and they have no carriers. A learned potential cooled each from a melt, at 30 K/ps from 1,900 to 700 K, at no pressure. Its cations began mixed at random, and cells so small can't show whether they would separate. 1 more of this film's cells was dropped for beginning to crystallise. r²SCAN relaxed the cells to zero pressure, though a cube keeps a shear stress, mostly of 1 to 2 GPa, and aged them: it put a vacancy (neutral, and +2) or a proton at each O, or a hydride beside each metal atom, relaxed, undid that and relaxed again, and kept forms that were over 0.04 eV lower with no O–O or metal–metal bond. A wider search can still find lower ones. A sputtered or ALD film isn't made so, and its structure may differ.", "known_errors": "A random sample of defects was repeated, across some tens of amorphous oxides of In or Sn with various other cations. At the same structures, 55 r²SCAN barriers differed in VASP by 0.04 eV (root mean square; 5% of their mean). Against the RPA at the same structures, 227 barriers differed by 14% of their mean in r²SCAN, 8% in HSE06, 7% in DD-PBE0 and 18% in HISS (root mean squares). On average r²SCAN's were 7% lower, and HISS's 7% higher. The following tests are of the same methods in amorphous In–Ga–Zn oxides, and not in this film. At 34 sites r²SCAN's search was repeated with twice the effort and another seed. Of their 50 lowest barriers, 37 stayed within 0.05 eV. The rest moved by a median of 24%, and three several-fold, mostly as the defect began in another form. At the full cutoff and with opposite finite differences, 12 hops' r²SCAN prefactors moved by 0.08 of a decade (root mean square; 20%), but the harmonic approximation itself wasn't tested. Converged again in cells eight times as large, in r²SCAN at the lower cutoff, 61 barriers moved by 0.10 eV (root mean square; 12% of their mean), and most where the defect rearranges the film widely. Nine more had saddles whose filled level lay over r²SCAN's conduction edge or within 0.3 eV of it, and at least four of those ionised. Even with their electrons kept at the defect, the nine fell by 25% on average (17% in HSE06 at those structures), and two by over 75%. ", "lab_check": "Nothing that this method gives for defects in this film has been checked against measurements. Against six measured amorphous oxides with Sn or Mg, HSE06's gaps were on average 31% too narrow, and HISS's and DD-PBE0's 12 and 15% off (root mean squares). What follows is of the same method in oxides of In, Ga and Zn alone. We found no measured barrier or rate that is known to be this defect's, so these values are unchecked. Models of films' anneals and transistors' drift that were built on like calculations have missed their tests against measurements.", "cell": {"atoms": "In50 Ti10 O95", "side_Å": 12.55, "film's_density_g/cm³": 6.37}, "site": "cell 3, site 118 (InTi2), an O that was chosen at random, apart from its cell's others", "charges": [{"charge": "+2", "start": {"vacant_O_site_in_the_perfect_film,_which_isn't_the_chosen_one": {"its_metals_(and_how_many_O_each_has)": "Ti at 1.83 Å (6 O), Ti at 2.19 Å (6 O), In at 2.39 Å (6 O), In at 2.51 Å (6 O)", "Bader_charge_e": -1.21, "electron's_potential_energy_over_the_mean_at_O_eV": 0.05}}, "search": "19 relaxations at neighbouring places, 24 NEBs and 25 saddles", "hops": [{"hop": "the vacancy moves", "saddles_on_the_way": 1, "film's_change": {"furthest_move": "O by 2.27 Å", "move_over_0.5_Å": "4 O and 1 Ti", "bonds_broken": "2 In–O", "bonds_made": "2 In–O and 1 Ti–O"}, "saddle": {"its_unstable_mode_moves_most": "O", "moving_O's_metals": "In at 2.00 Å (5 O), In at 2.01 Å (6 O)", "atoms_within_3.5_Å_of_the_moving_O_xyz": "O 0.00 0.00 0.00; In -0.35 0.63 1.87; In -1.37 -0.68 -1.30; O 2.44 0.74 0.36; O -0.70 0.98 -2.56; Ti 1.85 2.06 -0.84; O 2.19 -1.98 0.50; O 2.11 0.51 -2.16; Ti 2.85 -0.72 -0.85; O -1.40 2.39 1.52; O 1.16 -0.57 2.90; O -3.02 0.77 -0.69; O -0.38 -2.46 -2.09; O -2.57 -2.16 -0.04", "imaginary_wavenumber_cm⁻¹": 94}, "end": {"metals_about_the_emptied_site": "In3"}, "end_over_the_start_eV": {"r²SCAN": 0.88, "HSE06": 0.98, "DD-PBE0": 0.98, "HISS": 1.06, "HSE06, relaxed": 0.99}, "barrier_eV": {"r²SCAN": 1.39, "HSE06": 1.38, "DD-PBE0": 1.38, "HISS": 1.4, "HSE06, relaxed": 1.39}, "barrier's_range_across_methods": {"eV": 0.03, "percent_of_their_mean": 2}, "repeats": [{"method": "Exact exchange with RPA correlation in our DFT code, on r²SCAN's orbitals, with a screening cutoff of 200 eV and at the same k-point and structures. The program warns of so coarse a mesh, but in one InGaZnO₄ cell a 2×2×2 one moved a level and two barriers by under 0.01 eV (about 1% of a barrier).", "barrier_eV": 1.37}], "zero-point_change_eV": 0.01, "rates": {"100 °C": {"prefactor_THz": 0.93, "log10_of_the_rate_per_second": {"r²SCAN": -6.7, "HSE06": -6.6, "DD-PBE0": -6.7, "HISS": -7.0, "HSE06, relaxed": -6.8}, "range_in_decades": 0.4}, "250 °C": {"prefactor_THz": 1.0, "log10_of_the_rate_per_second": {"r²SCAN": -1.3, "HSE06": -1.3, "DD-PBE0": -1.3, "HISS": -1.5, "HSE06, relaxed": -1.4}, "range_in_decades": 0.3}, "400 °C": {"prefactor_THz": 1.0, "log10_of_the_rate_per_second": {"r²SCAN": 1.6, "HSE06": 1.7, "DD-PBE0": 1.7, "HISS": 1.5, "HSE06, relaxed": 1.6}, "range_in_decades": 0.2}}}, {"hop": "the vacancy moves", "saddles_on_the_way": 3, "at_the_highest": "a rearrangement on the way", "film's_change": {"furthest_move": "O by 3.79 Å", "move_over_0.5_Å": "8 O, 1 Ti and 3 In", "bonds_broken": "4 In–O and 3 Ti–O", "bonds_made": "6 In–O and 1 Ti–O"}, "saddle": {"its_unstable_mode_moves_most": "O", "moving_O's_metals": "In at 2.07 Å (6 O), In at 2.09 Å (6 O), In at 2.11 Å (6 O)", "atoms_within_3.5_Å_of_the_moving_O_xyz": "O 0.00 0.00 0.00; In 1.05 0.37 1.74; In -0.07 0.97 -1.85; In -0.91 -1.85 0.47; O 2.06 0.29 -1.77; O -0.04 -1.48 2.38; O -0.96 -2.23 -1.60; O -2.73 -0.83 0.65; O 2.68 1.13 0.61; O -2.17 0.34 -2.10; Ti 2.94 -0.77 -0.25; O 2.45 -1.50 1.33; O 0.29 2.30 2.16; O 0.51 3.09 -1.04", "imaginary_wavenumber_cm⁻¹": 44}, "end": {"metals_about_the_emptied_site": "InTi2"}, "end_over_the_start_eV": {"r²SCAN": 1.42, "HSE06": 1.44, "DD-PBE0": 1.44, "HISS": 1.53, "HSE06, relaxed": 1.37}, "barrier_eV": {"r²SCAN": 1.65, "HSE06": 1.64, "DD-PBE0": 1.65, "HISS": 1.67, "HSE06, relaxed": 1.65}, "barrier's_range_across_methods": {"eV": 0.03, "percent_of_their_mean": 2}, "zero-point_change_eV": 0.02, "rates": {"100 °C": {"prefactor_THz": 3.7, "log10_of_the_rate_per_second": {"r²SCAN": -9.7, "HSE06": -9.6, "DD-PBE0": -9.7, "HISS": -10.0, "HSE06, relaxed": -9.7}, "range_in_decades": 0.4}, "250 °C": {"prefactor_THz": 4.6, "log10_of_the_rate_per_second": {"r²SCAN": -3.2, "HSE06": -3.2, "DD-PBE0": -3.2, "HISS": -3.5, "HSE06, relaxed": -3.2}, "range_in_decades": 0.3}, "400 °C": {"prefactor_THz": 5.0, "log10_of_the_rate_per_second": {"r²SCAN": 0.4, "HSE06": 0.4, "DD-PBE0": 0.3, "HISS": 0.2, "HSE06, relaxed": 0.4}, "range_in_decades": 0.2}}}, {"hop": "the vacancy moves", "saddles_on_the_way": 4, "film's_change": {"furthest_move": "O by 2.67 Å", "move_over_0.5_Å": "4 O", "bonds_broken": "7 In–O", "bonds_made": "5 In–O and 1 Ti–O"}, "saddle": {"its_unstable_mode_moves_most": "O", "moving_O's_metals": "Ti at 1.77 Å (4 O), In at 2.22 Å (6 O)", "atoms_within_3.5_Å_of_the_moving_O_xyz": "O 0.00 0.00 0.00; Ti -0.79 -1.02 -1.21; In 1.13 1.92 0.05; O 1.90 -0.51 1.99; Ti 1.72 -2.01 0.97; O 0.74 1.87 2.09; O 0.08 -0.84 -2.82; O -0.92 2.88 -0.42; O -0.59 -2.81 -1.07; O 0.18 -2.81 1.41; In 0.17 0.20 3.16; O -2.59 -0.84 -1.62; In -2.48 1.93 0.58; O 1.40 2.07 -2.06", "imaginary_wavenumber_cm⁻¹": 74}, "end": {"metals_about_the_emptied_site": "In3Ti"}, "end_over_the_start_eV": {"r²SCAN": 0.87, "HSE06": 0.88, "DD-PBE0": 0.88, "HISS": 0.89, "HSE06, relaxed": 0.9}, "barrier_eV": {"r²SCAN": 1.83, "HSE06": 1.81, "DD-PBE0": 1.82, "HISS": 1.84, "HSE06, relaxed": 1.8}, "barrier's_range_across_methods": {"eV": 0.04, "percent_of_their_mean": 2}, "zero-point_change_eV": 0.02, "rates": {"100 °C": {"prefactor_THz": 3.8, "log10_of_the_rate_per_second": {"r²SCAN": -12.1, "HSE06": -11.9, "DD-PBE0": -12.0, "HISS": -12.3, "HSE06, relaxed": -11.8}, "range_in_decades": 0.5}, "250 °C": {"prefactor_THz": 4.4, "log10_of_the_rate_per_second": {"r²SCAN": -5.0, "HSE06": -4.8, "DD-PBE0": -4.9, "HISS": -5.1, "HSE06, relaxed": -4.7}, "range_in_decades": 0.4}, "400 °C": {"prefactor_THz": 4.7, "log10_of_the_rate_per_second": {"r²SCAN": -1.0, "HSE06": -0.9, "DD-PBE0": -1.0, "HISS": -1.1, "HSE06, relaxed": -0.8}, "range_in_decades": 0.3}}}]}, {"charge": "0", "start": {"vacant_O_site_in_the_perfect_film": {"its_metals_(and_how_many_O_each_has)": "Ti at 1.88 Å (6 O), Ti at 2.03 Å (6 O), In at 2.35 Å (6 O)", "Bader_charge_e": -1.24, "electron's_potential_energy_over_the_mean_at_O_eV": -0.04}, "trapped_electrons": {"of_the_highest_filled_level": "In with 3 O has 26% (and gains 0.83 e), Ti with 5 O has 17% (and gains 0.15 e), Ti with 5 O has 5% (and gains 0.09 e)", "closest_of_those_metals": "In–Ti at 3.13 Å, against 3.63 in the perfect film"}}, "search": "15 relaxations at neighbouring places, 10 NEBs and 14 saddles", "ionising": "It can give electrons to the conduction band. In r²SCAN the lowest such way found has its top 0.03 eV over the start. That is only an upper bound, and has no rate, since the band lies well over its true edge at this k-point.", "hops": "None with a converged saddle and its electrons trapped all the way was found within about 3.5 eV, which doesn't show that there is none.", "notes": ["The search went on past any minimum in which its electrons stayed on the same two metals, or in the same lone pair of a Sn, Sb or Ge, and counted that as its own site."]}], "note_on_the_runs": "A run of rough relaxations has up to four, with the time of all and the steps of the longest.", "run_times": ["rough r²SCAN relaxations of a search, in our DFT code, 11 runs (154 atoms): 318 to 2,578 s each on 4 vCPUs (AMD EPYC, Intel Xeon).", "rough r²SCAN bands, with their saddles and descents, in our DFT code, 34 runs (154 atoms): 291 to 16,201 s each on 4 vCPUs (AMD EPYC, Intel Xeon).", "r²SCAN saddle search and single point, in our DFT code, 4 runs (154 atoms): 406 to 577 s each on 8 vCPUs (Intel Xeon).", "single points in HSE06, DD-PBE0, HISS, with the search for lower states, in our DFT code, 6 runs (154 atoms): 44 to 57 s each on one H100.", "HSE06 saddle search and single point, in our DFT code, 3 runs (154 atoms): 30 to 38 s each on one H100.", "r²SCAN relaxation and single point, in our DFT code, 3 runs (154 atoms): 379 to 458 s each on 8 vCPUs (Intel Xeon).", "HSE06 relaxation and single point, in our DFT code, 3 runs (154 atoms): 23 to 24 s each on one H100.", "the whole cell's rough r²SCAN force constants, by finite differences, in our DFT code, 5 runs (154 atoms): 156 to 220 s each on one H100.", "single point with r²SCAN, then the RPA, in our DFT code, 2 runs (154 atoms): 78 to 82 s each on one H100.", "single points in r²SCAN, HSE06, DD-PBE0, HISS, with the search for lower states, in our DFT code, 2 runs (154 atoms): 54 to 64 s each on one H100."]}